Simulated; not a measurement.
{"subject": "Diffusion of Pd in place of Ni, with one Ni vacancy, along the Σ3 (111)[1-10] symmetric tilt boundary of NiAl (CsCl type)", "series": ["Vacancies, alone or with a guest, diffusing along the Σ3 (111)[1-10] symmetric tilt boundary of NiAl (CsCl type), in which the moving element changes", "Diffusion of Pd in place of Ni, with one Ni vacancy, along grain boundaries of NiAl (CsCl type), in which the boundary changes"], "method": "Plane-wave PAW r²SCAN, at a cutoff of 480 eV, with no spin–orbit coupling, zero-point energy, tunnelling or entropy. The periodic cell has 128 sites and one defect, 8.1 Å from its images. Its size is fixed, as are the atoms at its second boundary, 13.6 Å away. The perfect crystal's cell has 128 sites, and meshes that are about as dense. A learned potential proposed the defect's forms and the hops between them, some of several atoms at once, within about 4.5 Å of the boundary. An optimiser of ours then relaxed on r²SCAN's forces the forms that might be lowest, and the forms and saddles of the lowest routes, aiming at 0.03 eV/Å, on 6 k-points and with a Gaussian smearing of 0.25 eV. Those runs had no spin. Hops in which atoms pass from site to site in a ring round the cell, or that take an antisite about half its width from the rest of the defect, were left out. Each relaxed hop was traced from end to end, in steps that move no atom by more than about 1 Å, so a short one may have no points but its ends and its top. No frequencies were calculated. Each energy is a single point on 35 k-points, with a search for lower electronic states, extrapolated from a smearing of 0.15 eV. There the program solves a few k-points and interpolates to the rest, and the search's trials take a coarser mesh. The other methods are such single points on r²SCAN's deciding structures, on 35 k-points, scaled to their own volume of NiAl: PBEsol (360 eV, lengths × 0.9993) and RPBE (360 eV, lengths × 1.0186). Lengths, charges and moments are r²SCAN's. A route is a chain of hops that carries Pd on without end, at least partly along the named direction, and its migration barrier is its highest point over that defect's lowest form. A guest and its vacancy or extra atom travel together, within about half the cell's width, so routes on which they part are left out. Of the host's atoms only Ni was sent from site to site, so forms and routes with antisites weren't sought, though any that turned up count. They could raise or lower the barrier. Each migration barrier counts from the lowest state in its own cell, so where the boundary binds the mover it can have a higher one than the crystal and still carry more.", "known_errors": "In random cases without a gap, a second search, twice as hard and on another potential, changed the easiest direction's value by 0.03 eV on average (2% of the mean value), and by over 0.1 eV in 4 of 32, and the other direction's by 0.02 eV on average (1% of the mean value), and by over 0.1 eV in 3 of 32. In tests, mostly of metals' grain boundaries, a new search in a cell of about twice the area changed the easiest direction's value by 0.15 eV on average (8% of the mean value), and by over 0.1 eV in 7 of 12, and the other direction's by 0.13 eV on average (6% of the mean value), and by over 0.1 eV in 3 of 11. One ordered boundary or interface at 0 K isn't a real one, which is more disordered and has many routes. ", "lab_check": "Too few measurements could be compared to pass or fail our migration barriers in conducting compounds. The mean error of r²SCAN was 1.56 eV for 3 loosely measured activation energies of guests in films of TiN (205% of their size, with all of ours too high). Such measurements disagree widely, and a film may have open gaps between its grains.", "clean_boundary": {"method": "r²SCAN", "crystal": "CsCl type", "sigma": 3, "disorientation_deg": 60.0, "energy_J_m2": 0.834, "excess_volume_A": 0.34, "roomiest_hole_radius_A": 1.94, "roomiest_hole_radius_in_the_bulk_A": 1.6, "repeat_in_coincidence_cells": 1, "found_by": "A search of 665 trials on interatomic potentials, ranked by the learned PET-MAD, varied the grains' slide, the boundary's number of atoms and its repeat, at the crystal's composition. r²SCAN relaxed the lowest candidates, and this is the lowest of those that ended soundly, or the simplest that ties with it."}, "doubts": ["At the boundary a lone Ni vacancy's lowest route passes through antisites in r²SCAN. Those weren't sought systematically beside the guest, so the guest's barrier may be too high, and its values don't compare with that vacancy's."], "in_the_perfect_crystal": [{"defect": "Pd in place of Ni, with one Ni vacancy", "searched": {"PET-MAD": {"starts": 20, "forms": 4, "paths": 13}, "r²SCAN": {"forms": 4, "paths": 2}}, "forms": [{"form": "A", "Pd": {"neighbours_A": {"Al": [2.53, 2.53, 2.54, 2.54, 2.55, 2.55, 2.55, 2.55], "Ni": [2.85, 2.85, 2.85, 2.85, 2.86]}, "next_atom_beyond_those_A": 4.04, "Voronoi_volume_A3": 12.6, "from_the_nearest_Ni_site_A": 0.03, "Bader_charge_e": -2.57}, "emptiest_Ni_site_before_it_was_emptied": {"neighbours_A": {"Al": [2.48, 2.48, 2.48, 2.48, 2.48, 2.48, 2.48, 2.48], "Ni": [2.86, 2.86, 2.86, 2.86, 2.86, 2.86]}, "next_atom_beyond_those_A": 4.05, "Voronoi_volume_A3": 11.7}, "nearest_atom_to_that_site_now_A": 2.43, "Pd_to_that_A": 2.89, "over_the_lowest_form_eV": {"r²SCAN": 0.0}}, {"form": "B", "Pd": {"neighbours_A": {"Al": [2.54, 2.55, 2.55, 2.55, 2.55, 2.55, 2.56, 2.56], "Ni": [2.86, 2.86, 2.86, 2.86, 2.89, 2.89]}, "next_atom_beyond_those_A": 4.03, "Voronoi_volume_A3": 12.5, "from_the_nearest_Ni_site_A": 0.02, "Bader_charge_e": -2.29}, "emptiest_Ni_site_before_it_was_emptied": {"neighbours_A": {"Al": [2.48, 2.48, 2.48, 2.48, 2.48, 2.48, 2.48, 2.48], "Ni": [2.86, 2.86, 2.86, 2.86, 2.86, 2.86]}, "next_atom_beyond_those_A": 4.05, "Voronoi_volume_A3": 11.7}, "nearest_atom_to_that_site_now_A": 2.39, "Pd_to_that_A": 4.03, "over_the_lowest_form_eV": {"r²SCAN": 0.02}}], "main_hops": [{"hop": 1, "between_forms": ["A", "A"], "atoms_that_move_A": [["Pd", 2.92]], "Pd_at_the_top": {"neighbours_A": {"Al": [2.34, 2.34, 2.34, 2.35]}, "next_atom_beyond_those_A": 3.19, "Voronoi_volume_A3": 16.1}, "top_over_its_two_ends_eV": {"r²SCAN": [2.53, 2.53]}, "top_over_the_lowest_form_eV": {"r²SCAN": 2.53}}, {"hop": 2, "between_forms": ["A", "B"], "atoms_that_move_A": [["Ni", 2.96]], "Ni_at_the_top": {"neighbours_A": {"Al": [2.2, 2.24, 2.27, 2.32]}, "next_atom_beyond_those_A": 2.98, "Voronoi_volume_A3": 15.3}, "top_over_its_two_ends_eV": {"r²SCAN": [2.74, 2.72]}, "top_over_the_lowest_form_eV": {"r²SCAN": 2.74}}], "lowest_route_in_any_direction": {"hops_in_a_repeat": 5, "repeat_A": 2.86, "highest_hop": 2, "migration_barrier_eV": {"r²SCAN": 2.74, "PBEsol": 2.59, "RPBE": 2.33}}}], "at_the_boundary": [{"defect": "Pd in place of Ni, with one Ni vacancy", "searched": {"PET-MAD": {"starts": 52, "forms": 31, "paths": 81}, "r²SCAN": {"forms": 6, "paths": 3, "further_tops_looked_at": 2}}, "forms": [{"form": "A", "Pd": {"height_A": 0.59, "neighbours_A": {"Al": [2.58, 2.58, 2.58, 2.64, 2.64, 2.64, 2.8, 3.14, 3.14, 3.14], "Ni": [3.04, 3.04, 3.04]}, "next_atom_beyond_those_A": 3.96, "Voronoi_volume_A3": 15.5, "from_the_nearest_Ni_site_A": 0.59, "Bader_charge_e": -2.18}, "emptiest_Ni_site_before_it_was_emptied": {"height_A": 1.18, "neighbours_A": {"Al": [2.34, 2.41, 2.41, 2.41, 2.62, 2.62, 2.62], "Ni": [2.36, 2.72, 2.72, 2.72]}, "next_atom_beyond_those_A": 3.76, "Voronoi_volume_A3": 11.8}, "nearest_atom_to_that_site_now_A": 1.77, "Pd_to_that_A": 1.77, "over_the_lowest_form_eV": {"r²SCAN": 0.0}}, {"form": "B", "Pd": {"height_A": 2.63, "neighbours_A": {"Al": [2.53, 2.55, 2.55, 2.55, 2.64, 2.65, 2.65, 2.67], "Ni": [2.77, 2.77, 2.77, 2.86, 2.86, 2.86]}, "next_atom_beyond_those_A": 4.05, "Voronoi_volume_A3": 12.8, "from_the_nearest_Ni_site_A": 0.05, "Bader_charge_e": -2.03}, "emptiest_Ni_site_before_it_was_emptied": {"height_A": 4.29, "neighbours_A": {"Al": [2.46, 2.46, 2.46, 2.48, 2.48, 2.48, 2.49, 2.53], "Ni": [2.88, 2.88, 2.88, 2.9, 2.9, 2.9]}, "next_atom_beyond_those_A": 3.89, "Voronoi_volume_A3": 11.8}, "nearest_atom_to_that_site_now_A": 2.31, "Pd_to_that_A": 4.95, "over_the_lowest_form_eV": {"r²SCAN": 0.06}}, {"form": "C", "Pd": {"height_A": 2.56, "neighbours_A": {"Al": [2.53, 2.53, 2.53, 2.53, 2.58, 2.58, 2.58, 2.64], "Ni": [2.75, 2.75, 2.84, 2.84, 2.93]}, "next_atom_beyond_those_A": 4.05, "Voronoi_volume_A3": 12.8, "from_the_nearest_Ni_site_A": 0.02, "Bader_charge_e": -2.42}, "emptiest_Ni_site_before_it_was_emptied": {"height_A": 1.18, "neighbours_A": {"Al": [2.34, 2.41, 2.41, 2.41, 2.62, 2.62, 2.62], "Ni": [2.36, 2.72, 2.72, 2.72]}, "next_atom_beyond_those_A": 3.76, "Voronoi_volume_A3": 11.8}, "nearest_atom_to_that_site_now_A": 2.12, "Pd_to_that_A": 2.7, "over_the_lowest_form_eV": {"r²SCAN": 0.51}}, {"form": "D", "Pd": {"height_A": 1.16, "neighbours_A": {"Al": [2.43, 2.47, 2.47, 2.47, 2.68, 2.68, 2.68], "Ni": [2.45, 2.77, 2.77]}, "next_atom_beyond_those_A": 3.71, "Voronoi_volume_A3": 13.2, "from_the_nearest_Ni_site_A": 0.03, "Bader_charge_e": -2.62}, "emptiest_Ni_site_before_it_was_emptied": {"height_A": 2.58, "neighbours_A": {"Al": [2.48, 2.48, 2.48, 2.52, 2.52, 2.52, 2.53, 2.58], "Ni": [2.72, 2.72, 2.72, 2.9, 2.9, 2.9]}, "next_atom_beyond_those_A": 4.05, "Voronoi_volume_A3": 11.9}, "nearest_atom_to_that_site_now_A": 2.39, "Pd_to_that_A": 2.74, "over_the_lowest_form_eV": {"r²SCAN": 0.68}}, {"form": "E", "Pd": {"height_A": 2.59, "neighbours_A": {"Al": [2.49, 2.52, 2.52, 2.55, 2.56, 2.57, 2.6, 2.66], "Ni": [2.75, 2.87, 2.88, 2.95]}, "next_atom_beyond_those_A": 3.55, "Voronoi_volume_A3": 13.3, "from_the_nearest_Ni_site_A": 0.02, "Bader_charge_e": -2.5}, "emptiest_Ni_site_before_it_was_emptied": {"height_A": 1.18, "neighbours_A": {"Al": [2.34, 2.41, 2.41, 2.41, 2.62, 2.62, 2.62], "Ni": [2.36, 2.72, 2.72, 2.72]}, "next_atom_beyond_those_A": 3.76, "Voronoi_volume_A3": 11.8}, "nearest_atom_to_that_site_now_A": 2.28, "Pd_to_that_A": 2.72, "host_atoms_well_off_their_sites": 1, "over_the_lowest_form_eV": {"r²SCAN": 2.34}}], "main_hops": [{"hop": 1, "between_forms": ["D", "C"], "atoms_that_move_A": [["Pd", 2.72]], "Pd_at_the_top": {"height_A": 1.63, "neighbours_A": {"Al": [2.36, 2.37, 2.4, 2.4]}, "next_atom_beyond_those_A": 2.8, "Voronoi_volume_A3": 16.1, "Bader_charge_e": -1.67}, "top_over_its_two_ends_eV": {"r²SCAN": [1.65, 1.82]}, "top_over_the_lowest_form_eV": {"r²SCAN": 2.33}}, {"hop": 2, "between_forms": ["C", "E"], "atoms_that_move_A": [["Ni", 2.7]], "Ni_at_the_top": {"height_A": 0.41, "neighbours_A": {"Al": [2.15, 2.3, 2.35, 2.37], "Ni": [2.32]}, "next_atom_beyond_those_A": 2.86, "Voronoi_volume_A3": 13.5, "Bader_charge_e": -1.61}, "top_over_its_two_ends_eV": {"r²SCAN": [2.14, 0.31]}, "top_over_the_lowest_form_eV": {"r²SCAN": 2.66}}], "lowest_route_along_[1-10]": {"hops_in_a_repeat": 6, "repeat_A": {"[1-10]": 2.02, "[11-2]": 3.51}, "highest_hop": 2, "migration_barrier_eV": {"r²SCAN": 2.66, "PBEsol": 2.6, "RPBE": 2.34}}, "lowest_route_along_[11-2]": {"hops_in_a_repeat": 6, "repeat_A": {"[1-10]": 2.02, "[11-2]": 3.51}, "highest_hop": 2, "migration_barrier_eV": {"r²SCAN": 2.66, "PBEsol": 2.6, "RPBE": 2.34}}}], "result": {"in the perfect crystal": {"migration_barrier_eV": {"r²SCAN": 2.74, "PBEsol": 2.59, "RPBE": 2.33}}, "along [1-10]": {"migration_barrier_eV": {"r²SCAN": 2.66, "PBEsol": 2.6, "RPBE": 2.34}}, "along [11-2]": {"migration_barrier_eV": {"r²SCAN": 2.66, "PBEsol": 2.6, "RPBE": 2.34}}, "segregation_energy_eV_negative_if_bound": {"r²SCAN": -0.43, "PBEsol": -0.41, "RPBE": -0.39}, "easiest_top_over_the_lowest_state_in_the_perfect_crystal_eV": {"r²SCAN": 2.23, "PBEsol": 2.19, "RPBE": 1.95}, "easiest_direction_less_the_perfect_crystal_eV": {"r²SCAN": -0.08, "PBEsol": 0.02, "RPBE": 0.01}, "agreement": "In r²SCAN the migration barrier is lower along the boundary. In PBEsol and RPBE the difference is within 0.05 eV of zero. They span 0.10 eV, or 125% of the largest.", "with_the_segregation_energy_counted": {"about": "That difference plus the segregation energy is the change in the activation energy of the flux that this defect carries, while it's dilute and in equilibrium with the perfect crystal. A strongly bound one soon fills its sites, and then gains less. Another defect may carry more.", "easiest_direction_less_the_perfect_crystal_eV": {"r²SCAN": -0.51, "PBEsol": -0.39, "RPBE": -0.38}, "agreement": "The methods agree on the sign. In r²SCAN, PBEsol and RPBE that flux has a lower activation energy along the boundary. They span 0.13 eV, or 25% of the largest."}, "log10_rates": {"about": "The common logarithm of (kT/h) exp(−E/kT), per second, with that migration barrier as E. The prefactor is assumed, and entropies and correlation are left out, so it may be off by a few powers of ten. It's for a defect that is already there.", "at_100_C": {"easiest direction": {"r²SCAN": -23.0, "PBEsol": -22.2, "RPBE": -18.7, "spread": 4.3}, "perfect crystal": {"r²SCAN": -24.1, "PBEsol": -22.1, "RPBE": -18.6, "spread": 5.5}}, "at_400_C": {"easiest direction": {"r²SCAN": -6.8, "PBEsol": -6.3, "RPBE": -4.4, "spread": 2.4}, "perfect crystal": {"r²SCAN": -7.4, "PBEsol": -6.2, "RPBE": -4.3, "spread": 3.1}}}}, "structures": {"of": "Pd in place of Ni, with one Ni vacancy, at the boundary, relaxed in r²SCAN", "cell_A": [[8.0999, 0.0, 0.0], [4.05, 7.0148, 0.0], [0.0, 0.0, 27.1272]], "boundary_at_z_A": 13.56, "symbols": "Al Al Al Al Al Al Al Al Al Al Al Al Ni Ni Ni Ni Ni Ni Ni Ni Al Al Al Al Al Al Al Al Al Al Al Al Al Al Al Al Al Al Al Al Al Al Al Al Al Al Al Al Al Al Al Al Al Al Al Al Al Al Al Al Al Al Al Al Al Al Al Al Al Al Al Al Ni Ni Ni Ni Ni Ni Ni Ni Ni Ni Ni Ni Ni Ni Ni Ni Ni Ni Ni Ni Ni Ni Ni Ni Ni Ni Ni Ni Ni Ni Ni Ni Ni Ni Ni Ni Ni Ni Ni Ni Ni Ni Ni Ni Ni Ni Ni Ni Ni Ni Ni Ni Ni Ni Pd", "lowest_form_A": [[1.01, 0.58, 0.0], [3.04, 1.75, 1.76], [3.04, 1.75, 25.37], [3.04, 4.09, 0.0], [5.06, 5.26, 1.76], [5.06, 5.26, 25.37], [5.06, 0.58, 0.0], [7.09, 1.75, 1.76], [7.09, 1.75, 25.37], [7.09, 4.09, 0.0], [9.11, 5.26, 1.76], [9.11, 5.26, 25.37], [5.06, 2.92, 1.18], [5.06, 2.92, 25.95], [7.09, 6.43, 1.18], [7.09, 6.43, 25.95], [9.11, 2.92, 1.18], [9.11, 2.92, 25.95], [11.14, 6.43, 1.18], [11.14, 6.43, 25.95], [5.06, 2.92, 3.54], [1.01, 0.58, 5.13], [3.04, 1.75, 6.81], [5.07, 2.92, 8.49], [1.02, 0.59, 10.17], [3.04, 1.76, 11.87], [5.07, 2.92, 13.58], [2.95, 1.7, 15.19], [1.02, 0.59, 16.98], [5.07, 2.92, 18.64], [3.04, 1.76, 20.3], [1.01, 0.58, 22.0], [5.06, 2.92, 23.59], [7.09, 6.43, 3.53], [3.04, 4.09, 5.13], [5.06, 5.26, 6.82], [7.08, 6.44, 8.47], [3.03, 4.1, 10.05], [5.07, 5.27, 11.87], [7.29, 6.32, 13.58], [5.07, 5.38, 15.18], [3.04, 4.09, 17.09], [7.07, 6.44, 18.67], [5.07, 5.26, 20.3], [3.04, 4.09, 22.0], [7.09, 6.43, 23.6], [9.11, 2.92, 3.53], [5.06, 0.59, 5.13], [7.09, 1.76, 6.82], [9.12, 2.91, 8.47], [5.07, 0.58, 10.05], [7.1, 1.76, 11.87], [9.12, 3.16, 13.58], [7.19, 1.7, 15.19], [5.07, 0.59, 17.09], [9.12, 2.9, 18.67], [7.09, 1.76, 20.3], [5.06, 0.59, 22.0], [9.11, 2.92, 23.6], [11.14, 6.43, 3.53], [7.08, 4.09, 5.13], [9.11, 5.26, 6.76], [11.15, 6.44, 8.47], [7.1, 4.1, 10.05], [9.12, 5.26, 11.7], [10.94, 6.32, 13.58], [9.12, 5.26, 15.43], [7.09, 4.09, 17.09], [11.16, 6.44, 18.67], [9.12, 5.26, 20.37], [7.08, 4.09, 22.0], [11.14, 6.43, 23.6], [1.01, 0.58, 2.59], [3.04, 1.75, 4.3], [5.06, 2.92, 6.01], [1.01, 0.58, 7.62], [3.02, 1.74, 9.35], [5.07, 2.93, 11.01], [5.07, 2.93, 16.12], [3.01, 1.74, 17.74], [1.01, 0.58, 19.52], [5.06, 2.92, 21.11], [3.04, 1.75, 22.82], [1.01, 0.58, 24.54], [3.04, 4.09, 2.59], [5.06, 5.27, 4.3], [7.08, 6.44, 5.99], [3.03, 4.1, 7.6], [5.07, 5.29, 9.35], [7.08, 6.44, 11.0], [3.04, 4.1, 12.37], [3.05, 4.09, 14.77], [7.1, 6.43, 16.17], [5.06, 5.3, 17.74], [3.03, 4.1, 19.53], [7.08, 6.44, 21.15], [5.06, 5.26, 22.82], [3.04, 4.09, 24.54], [5.06, 0.59, 2.59], [7.09, 1.75, 4.3], [9.11, 2.92, 5.99], [5.06, 0.58, 7.6], [7.11, 1.74, 9.35], [9.12, 2.91, 11.0], [5.07, 0.58, 12.37], [5.07, 0.6, 14.77], [9.12, 2.94, 16.17], [7.12, 1.74, 17.74], [5.06, 0.57, 19.53], [9.11, 2.92, 21.15], [7.09, 1.75, 22.82], [5.06, 0.59, 24.54], [7.09, 4.09, 2.59], [9.11, 5.26, 4.29], [11.14, 6.44, 5.99], [7.09, 4.1, 7.6], [9.12, 5.26, 9.19], [11.16, 6.44, 11.01], [7.1, 4.1, 12.37], [7.09, 4.09, 14.77], [11.13, 6.43, 16.17], [9.12, 5.26, 17.92], [7.1, 4.1, 19.52], [11.15, 6.44, 21.14], [9.11, 5.26, 22.84], [7.09, 4.09, 24.54], [1.02, 0.59, 12.97]], "top_of_the_easiest_route_A": [[1.01, 0.58, 0.0], [3.04, 1.75, 1.76], [3.04, 1.75, 25.37], [3.04, 4.09, 0.0], [5.06, 5.26, 1.76], [5.06, 5.26, 25.37], [5.06, 0.58, 0.0], [7.09, 1.75, 1.76], [7.09, 1.75, 25.37], [7.09, 4.09, 0.0], [9.11, 5.26, 1.76], [9.11, 5.26, 25.37], [5.06, 2.92, 1.18], [5.06, 2.92, 25.95], [7.09, 6.43, 1.18], [7.09, 6.43, 25.95], [9.11, 2.92, 1.18], [9.11, 2.92, 25.95], [11.14, 6.43, 1.18], [11.14, 6.43, 25.95], [5.04, 2.93, 3.52], [0.97, 0.61, 5.11], [2.97, 1.79, 6.78], [4.99, 2.95, 8.41], [0.94, 0.64, 10.0], [2.99, 1.8, 11.85], [5.13, 2.7, 13.7], [3.13, 1.74, 15.37], [1.11, 0.54, 17.09], [5.14, 2.89, 18.7], [3.1, 1.73, 20.35], [1.06, 0.56, 22.01], [5.09, 2.91, 23.61], [7.07, 6.44, 3.52], [2.99, 4.12, 5.11], [5.01, 5.29, 6.73], [7.02, 6.47, 8.47], [2.9, 4.15, 10.05], [4.73, 5.45, 11.42], [7.28, 6.63, 13.65], [5.2, 5.18, 15.38], [3.14, 4.05, 17.02], [7.17, 6.39, 18.68], [5.13, 5.23, 20.34], [3.08, 4.07, 22.01], [7.11, 6.42, 23.6], [9.09, 2.94, 3.53], [5.02, 0.6, 5.11], [7.03, 1.79, 6.79], [9.04, 2.97, 8.45], [4.93, 0.62, 10.02], [7.13, 1.83, 11.89], [9.22, 2.82, 13.61], [7.23, 1.68, 15.36], [5.16, 0.54, 17.13], [9.19, 2.9, 18.68], [7.15, 1.73, 20.36], [5.11, 0.56, 22.02], [9.14, 2.91, 23.61], [11.11, 6.45, 3.52], [7.05, 4.12, 5.12], [9.05, 5.3, 6.82], [11.05, 6.48, 8.44], [7.06, 4.17, 10.15], [9.06, 5.18, 11.93], [11.21, 6.46, 13.56], [9.26, 5.2, 15.26], [7.19, 4.04, 17.08], [11.22, 6.38, 18.67], [9.18, 5.23, 20.34], [7.13, 4.08, 22.02], [11.16, 6.42, 23.6], [1.0, 0.59, 2.58], [3.01, 1.77, 4.28], [5.01, 2.94, 5.94], [0.95, 0.61, 7.58], [2.95, 1.83, 9.29], [1.01, 0.58, 12.38], [1.14, 0.49, 14.76], [5.18, 2.86, 16.21], [3.11, 1.74, 17.87], [1.08, 0.56, 19.53], [5.12, 2.9, 21.17], [3.07, 1.74, 22.84], [1.02, 0.58, 24.54], [3.03, 4.1, 2.59], [5.03, 5.28, 4.27], [7.04, 6.46, 5.98], [2.98, 4.13, 7.58], [4.99, 5.26, 9.12], [7.03, 6.45, 11.05], [3.2, 4.07, 14.56], [7.23, 6.38, 16.18], [5.16, 5.21, 17.83], [3.11, 4.06, 19.53], [7.15, 6.41, 21.15], [5.1, 5.24, 22.84], [3.05, 4.09, 24.54], [5.05, 0.59, 2.58], [7.05, 1.78, 4.3], [9.06, 2.96, 5.99], [4.98, 0.64, 7.59], [7.02, 1.82, 9.32], [9.1, 2.91, 10.98], [5.08, 0.57, 12.39], [5.19, 0.54, 14.82], [9.22, 2.89, 16.17], [7.18, 1.71, 17.89], [5.14, 0.55, 19.55], [9.17, 2.9, 21.16], [7.12, 1.74, 22.84], [5.07, 0.58, 24.55], [7.08, 4.1, 2.59], [9.08, 5.28, 4.3], [11.08, 6.46, 5.97], [7.03, 4.12, 7.62], [9.01, 5.3, 9.38], [10.94, 6.58, 10.91], [5.87, 4.88, 13.15], [7.32, 3.96, 14.71], [11.25, 6.36, 16.13], [9.22, 5.22, 17.81], [7.16, 4.06, 19.55], [11.2, 6.4, 21.15], [9.15, 5.24, 22.84], [7.1, 4.09, 24.54], [5.03, 3.0, 11.06]]}, "run_times": ["search for forms and paths on the learned potential PET-MAD (127 atoms): 1,204 s on 16 vCPUs (AMD EPYC).", "r²SCAN relaxations of forms, paths and saddles in the DFT code, 4 runs (127 atoms): 10 to 47 s each on one H100.", "force constants on the learned potential PET-MAD, from which DFT's optimiser starts, 3 runs (127 atoms): 38 to 108 s each on 8 vCPUs (AMD EPYC, Intel Xeon).", "search for forms and paths on the learned potential PET-MAD, 6 runs (127 atoms): 2 to 168 s each on 8 vCPUs (AMD EPYC, Intel Xeon).", "r²SCAN single point, with a search for lower electronic states, in the DFT code, 11 runs (127 atoms): 34 to 44 s each on one H100.", "PBEsol stresses of the perfect crystal, for its lattice, in the DFT code (2 atoms): 5 s on 16 vCPUs (AMD EPYC).", "PBEsol single point, with a search for lower electronic states, in the DFT code, 5 runs (127 atoms): 18 to 27 s each on one H100.", "RPBE stresses of the perfect crystal, for its lattice, in the DFT code (2 atoms): 7 s on 16 vCPUs (AMD EPYC).", "RPBE single point, with a search for lower electronic states, in the DFT code, 6 runs (127 to 128 atoms): 18 to 29 s each on one H100.", "r²SCAN single point, with a search for lower electronic states, in the DFT code, 2 runs (128 atoms): 32 to 71 s each on one H200.", "PBEsol single point, with a search for lower electronic states, in the DFT code, 2 runs (128 atoms): 18 to 24 s each on one H200.", "RPBE single point, with a search for lower electronic states, in the DFT code (128 atoms): 21 s on one H200.", "r²SCAN relaxations of forms, paths and saddles in the DFT code, 5 runs (127 atoms): 207 to 556 s each on 8 vCPUs (AMD EPYC 9755)."]}